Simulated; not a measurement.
{"formula": "Cs2TiNb6O18", "space_group": "P-3m1", "property": "orbital make-up of the electronic states", "method": {"name": "r²SCAN, with Löwdin's projections of the states", "program": "our DFT code", "known_error": "In our tests on 61 crystals, our DFT code and VASP agreed within 0.05 eV on a centre and 1 point on a share nine times in ten, but another choice of orbitals often changes a share by 10 to 60% of itself, and typically moves a centre by 0.1 eV, or by 0.3 for an early metal's d and 0.7 for a metal's p."}, "notes": ["Our DFT code projects the states on free atoms' orbitals, made orthogonal by Löwdin's method, and our own script averages over energy, so counts and shares are approximate.", "A shell's centre is the mean energy of the middle 80% of its filled states, over all its element's atoms, and its marks are the means around their 10% and 90% points. Its count includes its share of the bonds, so a formally empty shell has one too.", "What a shell has below the lowest energy that is counted, as in the 2s bands of N, O and F, is left out, so its count can be short.", "Energies are from the valence-band top, and states are counted down to −12 eV, or −17 for Cs 5p. A shell may have gaps between its marks, so its centre is a mean and needn't be a level. Weight in a distant band can pull a mark far out, and the centre too.", "The shares of the highest filled and the lowest empty state are means over any states that are degenerate with them. Those within 0.3 eV can differ, since a flatter band nearby can outweigh that state.", "The rest of the states lies in shells that aren't named, such as most elements' outer s, or in no orbital, as between the atoms. Most metals' empty p shells aren't projected on, so their neighbours' counts and shares take in part of that weight.", "The empty d shell of Cs isn't projected on, so the other atoms' shares take in part of that weight.", "These states are calculated without spin–orbit coupling, which would split Cs 5p.", "The remaining notes are on the crystal's structure and ground state.", "In a wide-gap oxide of Ti, V, Nb, Ta, Mo or W, the gap in r²SCAN is typically 0 to 15% below the measured edge of absorption, by our tests."], "values": {"filled_shells": {"Cs 5p": {"electrons_per_atom": 6.0, "centre_eV": -6.17, "lower_mark_eV": -6.2, "upper_mark_eV": -5.6}, "Ti 3d": {"electrons_per_atom": 1.9, "centre_eV": -3.1, "lower_mark_eV": -4.4, "upper_mark_eV": -1.3}, "Nb 4d": {"electrons_per_atom": 2.5, "centre_eV": -3.45, "lower_mark_eV": -4.9, "upper_mark_eV": -1.4}, "O 2p": {"electrons_per_atom": 4.9, "centre_eV": -2.12, "lower_mark_eV": -4.4, "upper_mark_eV": -0.4}}, "shares_within_0.3_eV_of_the_valence_band_top_percent": {"O 2p": 96, "Nb 4d": 2, "the rest": 2}, "shares_within_0.3_eV_of_the_conduction_band_bottom_percent": {"Nb 4d": 47, "Ti 3d": 46, "O 2p": 6, "the rest": 2}, "shares_of_the_highest_filled_state_percent": {"O 2p": 97, "Nb 4d": 1, "the rest": 2}, "shares_of_the_lowest_empty_state_percent": {"Nb 4d": 53, "Ti 3d": 42, "O 2p": 4, "the rest": 1}}, "structure": {"cell": {"a": 7.583, "c": 8.168}, "sites": [["Cs", "2d", "1/3", "2/3", 0.1358], ["Ti", "1a", 0, 0, 0], ["Nb", "6i", 0.1684, 0.8316, 0.6496], ["O", "6i", 0.1211, 0.8789, 0.8623], ["O", "6i", 0.1429, 0.8571, 0.3984], ["O", "6i", 0.4485, 0.5515, 0.6631]], "relaxed_in": "r²SCAN", "starting_structure": "a guess, made by putting other elements into another crystal's structure, and relaxing or resizing it with learned potentials"}, "ground_state": {"method": "r²SCAN", "program": "our DFT code", "energy_above_hull_meV_per_atom": 0, "magnetic_order": "none"}, "notes_on_the_results": {"notes": ["The highest energy at which Cs 5p holds most of the states is −6.06 eV, and the next band begins 0.80 eV above that."]}, "run_times": {"this_property": ["Our DFT code, r²SCAN single point with density of states (27 atoms, 48 k-points, 567-point k-mesh for the density of states): 45 s on 16 vCPUs (Intel Xeon)."]}}